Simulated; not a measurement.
{"material": "F-43m VFeSb(110) on P-4m2 AlInAs₂(100) [zincblende (110)]", "family": "junctions of semiconductors and insulators", "design": {"substrate": "AlInAs2", "film": "VFeSb", "fit": 1}, "method": "One abrupt interface between two stoichiometric slabs in vacuum, at 0 K, with the film strained to the substrate. Indices are on the axes of each space group's standard setting. Each crystal was relaxed beforehand in r²SCAN+rVV10 in VASP. The learned potential PET-MAD ranked its faces and endings, and with D3 chose the arrangement, and but for magnetic metals and some other magnets set the film's thinning and inner displacements and each slab's far face, which DFT holds as they are. r²SCAN+rVV10 in our DFT code (PAW, 480 eV, dipole correction) relaxed up to 6 Å on each side of the interface, and the same atoms of each slab alone, for up to three pairs of endings. The values are those of the pair with the highest work of separation less the cost of its two cuts, which is the potential's less what the bare slabs gain in DFT. Band edges are those of the unstrained bulk crystals in HSE06, plus any spin–orbit shift from r²SCAN in VASP, lined up by the atoms' potentials in each slab's middle, and followed to the interface along any field there.", "check_against_measurements": {"summary": "The valence offsets were compared with published measurements on 103 pairs, whatever face was measured, and the conduction offsets on 40, many of them derived from measured gaps. They were 0.91 and 0.93 eV off (root mean square). Half of the valence offsets were within 0.38 eV, but 19 missed by over 1 eV, and the worst by 3.9 eV. Sorted afterwards, those with a face that is said to be made neutral by a partly filled plane, or with a warning of a field, did no better than predicting no change, and those with a gap of over 6 eV were about 1.2 eV off. The work and the dipole are unchecked. About a fifth of the library was added after this comparison: most of its magnets, ordered alloys and semimetals, every crystal of over 24 atoms, and those with Pr, Nd or a noble gas.", "properties": {"valence offset": {"bar": "missed, with a mean error in a change of 0.92 eV, against a bar of 0.35 and 1.76 for predicting no change", "least_change_taken_as_resolved": "0.95 eV"}, "conduction offset": {"bar": "missed, with a mean error in a change of 0.70 eV, against a bar of 0.35 and 1.42 for predicting no change", "least_change_taken_as_resolved": "0.95 eV"}}}, "known_limit": "Our DFT code often warns that a k-mesh, which is shifted off Γ, lacks the crystal's symmetry. For 107 bulk crystals with that warning, the HSE06 gaps were within 0.1 eV of VASP's. Its effect on the slabs is untested.", "warnings": ["Under this face, AlInAs₂'s ordered cell has planes with unlike shares of In and Al, where a random alloy's are alike. So its bare levels and the values belong to this ordering and ending, and needn't be the alloy's.", "AlInAs₂ is a small ordered cell, which stands for a crystal whose mixed atoms are usually disordered. Its gap and band edges may differ from a random one's by a few tenths of an eV.", "Nothing tests how far the two crystals would react in time, or whether this interface could be grown. Other faces, endings or oxygen contents can give very different values."], "caution": "Some of these results are doubtful; see the notes after them.", "substrate": {"formula": "AlInAs2", "space_group": "P-4m2", "lattice_lengths_A": [4.14, 4.14, 5.898], "face": "(100)", "cells_in_the_ending": 1, "outer_planes_before_relaxing": "AlAs, InAs at 2.1 Å", "on_the_relaxed_bare_face": "each element's outermost atom lies at a depth of 0.0 Å for As, 0.8 Å for Al and 2.2 Å for In", "hse06_gap_eV": 1.4, "r2scan_rvv10_gap_without_spin_orbit_coupling_eV": 1.22, "spin_orbit_coupling_included": true, "bare_ionisation_energy_eV": 5.45, "bare_electron_affinity_eV": 4.05}, "film": {"formula": "VFeSb", "space_group": "F-43m", "lattice_lengths_A": [5.738, 5.738, 5.738], "face": "(110)", "cells_in_the_ending": 1, "outer_planes_before_relaxing": "VFeSb, VFeSb at 2.0 Å", "on_the_relaxed_bare_face": "each element's outermost atom lies at a depth of 0.0 Å for Sb, 0.4 Å for V and 0.4 Å for Fe", "note": "The lattice lengths are the unstrained crystal's, and the bare levels the strained film's.", "hse06_gap_eV": 1.44, "r2scan_rvv10_gap_without_spin_orbit_coupling_eV": 0.6, "spin_orbit_coupling_included": true, "bare_ionisation_energy_eV": 4.91, "bare_electron_affinity_eV": 3.46}, "fit": "1 cell of VFeSb(110) on 1 of AlInAs₂(100), with [1-10] along [010], in 24.4 Å² and 57 atoms; the film is strained by +2.8% and +2.0% in the plane and −2.3% along its normal", "values": {"valence_offset_eV": 0.39, "conduction_offset_eV": 0.44, "work_of_separation_J_per_m2": 2.37, "shortest_distance_across_A": 2.35, "interface_dipole_eV": -0.15, "alignment": "staggered (type II), with the lower conduction edge in AlInAs₂ and the higher valence edge in VFeSb"}, "standard_errors": {}, "definitions": {"valence_offset_eV": "The film's valence edge less the substrate's.", "conduction_offset_eV": "The film's conduction edge less the substrate's.", "work_of_separation_J_per_m2": "The energy to part the interface into two relaxed slabs, with the film still strained.", "shortest_distance_across_A": "The shortest distance between an atom of the substrate and one of the film.", "interface_dipole_eV": "How far joining raises the film's levels against the substrate's, from where a common vacuum level puts them."}, "search": ["the learned potential PET-MAD, with D3's dispersion, relaxed 32 placings of 2 pairs of endings, and has a work of separation of 2.41 J/m² for this one", "AlInAs₂ ends, before relaxing and in one cell of its face, in AlAs, InAs at 2.1 Å", "VFeSb ends, before relaxing and in one cell of its face, in VFeSb, VFeSb at 2.0 Å", "AlInAs₂'s indices are on its ordered cell's axes, and its (100) is the (110) face of its parent zincblende"], "other_endings": ["in the same DFT with AlInAs₂ ending in InAs, AlAs at 2.1 Å, which ranks 0.20 J/m² behind: valence offset +0.60 eV, conduction offset +0.64 eV, dipole +0.17 eV and work of separation 2.18 J/m², with a bare ionisation energy of 5.33 eV for AlInAs₂ and Fe–As nearest across (its joined cell's furthest atom, of As, moved 0.24 Å; less sure, for states deep in a bare slab's gap)"], "bonding": "shortest distance across 2.35 Å (Fe–As, the film's atom first); contacts within 1.17 times their covalent radii and 0.7 Å of both atoms' shortest: Fe–As 4.1 per nm² at 2.35 Å, V–Al 4.1 per nm² at 2.65 Å, Sb–Al 4.1 per nm² at 2.70 Å, V–As 8.2 per nm² at 2.80 Å", "structure": {"cell_A": [[4.14, 0.0, 0.0], [0.0, 5.898, 0.0], [0.0, 0.0, 60.48]], "symbols": "In As Al As In As Al As In As Al As In As Al As In As Al As In As Al As V Fe Sb V Fe Sb V Fe Sb V Fe Sb V Fe Sb V Fe Sb V Fe Sb V Fe Sb V Fe Sb V Fe Sb V Fe Sb", "substrate_atoms": 24, "positions_from_the_learned_potential_A": [[4.14, 5.46, 8.41], [2.07, 4.08, 7.76], [2.07, 2.95, 9.94], [0.0, 1.6, 10.0], [0.0, 5.88, 12.1], [2.07, 4.27, 12.06], [2.07, 2.95, 14.15], [0.0, 1.6, 14.15], [0.0, 0.0, 16.22], [2.07, 4.3, 16.22], [2.07, 2.95, 18.29], [0.0, 1.6, 18.29], [0.0, 0.0, 20.36], [2.07, 4.3, 20.36], [2.07, 2.95, 22.43], [0.0, 1.6, 22.43], [0.0, 0.0, 24.5], [2.07, 4.3, 24.5], [2.07, 2.92, 26.51], [4.14, 1.59, 26.6], [4.14, 0.03, 28.72], [2.07, 4.32, 28.55], [2.06, 2.99, 30.55], [4.14, 1.54, 30.89], [2.08, 1.62, 52.31], [0.01, 0.16, 52.3], [2.08, 4.55, 52.72], [0.01, 4.7, 50.65], [2.08, 3.11, 50.58], [0.01, 1.75, 50.45], [2.08, 1.72, 48.5], [0.0, 0.22, 48.48], [2.08, 4.68, 48.6], [0.01, 4.72, 46.57], [2.08, 3.2, 46.57], [0.01, 1.78, 46.57], [2.08, 1.77, 44.59], [0.01, 0.25, 44.59], [2.08, 4.73, 44.59], [0.01, 4.72, 42.61], [2.08, 3.2, 42.61], [0.01, 1.78, 42.61], [2.08, 1.77, 40.63], [0.01, 0.25, 40.63], [2.08, 4.73, 40.63], [0.01, 4.72, 38.65], [2.08, 3.2, 38.65], [0.01, 1.78, 38.65], [2.08, 1.75, 36.7], [0.0, 0.22, 36.72], [2.07, 4.7, 36.65], [0.0, 4.68, 34.65], [2.08, 3.14, 34.68], [0.01, 1.76, 34.75], [2.08, 1.6, 32.79], [4.14, 0.22, 32.86], [2.07, 4.63, 32.65]], "relaxed_positions_A": [[4.14, 5.46, 8.41], [2.07, 4.08, 7.76], [2.07, 2.95, 9.94], [0.0, 1.6, 10.0], [0.0, 5.88, 12.1], [2.07, 4.27, 12.06], [2.07, 2.95, 14.15], [0.0, 1.6, 14.15], [0.0, 0.0, 16.22], [2.07, 4.3, 16.22], [2.07, 2.95, 18.29], [0.0, 1.6, 18.29], [0.0, 0.0, 20.36], [2.07, 4.3, 20.36], [2.07, 2.95, 22.43], [0.0, 1.6, 22.43], [0.0, 0.0, 24.5], [2.07, 4.3, 24.5], [2.07, 2.92, 26.53], [4.14, 1.58, 26.6], [4.14, 0.05, 28.76], [2.07, 4.35, 28.53], [2.07, 3.03, 30.54], [4.14, 1.55, 30.92], [2.07, 1.53, 52.37], [0.01, 0.08, 52.35], [2.07, 4.46, 52.77], [0.0, 4.62, 50.71], [2.07, 3.03, 50.63], [0.0, 1.67, 50.5], [2.07, 1.64, 48.56], [0.0, 0.14, 48.54], [2.07, 4.6, 48.65], [0.0, 4.64, 46.63], [2.07, 3.11, 46.63], [0.0, 1.7, 46.63], [2.07, 1.69, 44.65], [0.0, 0.16, 44.65], [2.07, 4.64, 44.65], [0.0, 4.64, 42.67], [2.07, 3.11, 42.66], [0.0, 1.7, 42.66], [2.07, 1.69, 40.68], [0.0, 0.16, 40.68], [2.07, 4.64, 40.68], [0.0, 4.64, 38.7], [2.07, 3.11, 38.7], [0.0, 1.7, 38.7], [2.07, 1.67, 36.74], [0.0, 0.17, 36.74], [2.07, 4.63, 36.7], [0.0, 4.65, 34.7], [2.07, 3.11, 34.7], [0.0, 1.73, 34.8], [2.07, 1.64, 32.8], [4.14, 0.23, 32.87], [2.07, 4.64, 32.7]], "largest_force_eV_per_A": 0.068}, "notes_on_the_results": {"warnings": ["Alone, the slab of VFeSb has states deep in its gap, as a face that isn't fully reconstructed does. Its bare levels, the dipole and the work may therefore be far from a real surface's, and so may the line-up where the crystals hardly bond."]}, "run_times": ["structure search with the learned potential PET-MAD and D3 (57 atoms): 170 s on 16 vCPUs (AMD EPYC).", "r²SCAN+rVV10 potentials and edges of a bulk crystal in our DFT code, 2 runs (3 to 4 atoms): 4 to 7 s each on 16 vCPUs (AMD EPYC, Intel Xeon).", "HSE06 band edges of a bulk crystal in our DFT code, 2 runs (3 to 4 atoms): 7 to 13 s each on 16 vCPUs (AMD EPYC).", "r²SCAN+rVV10 relaxation of a slab in our DFT code, 5 runs (24 to 57 atoms): 37 to 936 s each on 16 vCPUs (Intel Xeon).", "r²SCAN+rVV10 single point of a slab in our DFT code, 5 runs (24 to 57 atoms): 25 to 251 s each on 16 vCPUs (Intel Xeon)."]}